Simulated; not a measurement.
{"reaction": "RhCl3 + CH3CH2OH → Rh(CH3CH2O)Cl2 + HCl", "what": "Protolysis in the gas: the CH3CH2O of CH3CH2OH takes the place of Cl on Rh, and that leaves with its H.", "about": "One reaction of two uncharged molecules in the gas. The first is a precursor for atomic layer or chemical vapour deposition, a fragment of one or the product of its earlier exchanges, and the other a co-reactant, etchant, by-product or radical that it may meet. Such reactions run where doses overlap, and are only analogues of those on a surface. The reaction was listed by rule, so the same pair may react faster in another way, and its molecules may never have been made. Each is taken as a monomer, though some, such as BH3 and many of Al's, dimerise. Formulas show which atoms are joined, and no multiple bonds.", "method": {"program": "PySCF 2.15.1, in Gaussian basis sets with density fitting. Elements beyond Kr have scalar-relativistic core potentials, and lighter ones no relativity.", "search": "The learned potential OrbMol-v2 searched each molecule's shapes, conformers and spins. It sought the path from random guesses with the bonds half made, and by drawing the free molecules together, and followed each saddle down on both sides. Isomers of one complex are taken to interconvert freely.", "structures": "The lowest few forms of each molecule and the lowest path's saddles were relaxed in ωB97X-D3(BJ), in def2-TZVP with def2-SVP on C and H. So were that path's intermediates, and the reactants' complex and the deepest one where the potential binds them by over 34 kJ/mol, in one whole spin. That functional also gave the harmonic vibrations (by finite differences), the dipoles, the Mayer bond orders and the Hirshfeld charges, whose free atoms are spherical, spin-restricted Hartree–Fock ones.", "energies": "Single points on those structures in def2-TZVPD, with no counterpoise correction. ωB97M-V is the main method, and each molecule has the spin that is lowest in it. Open shells are unrestricted, and so is a singlet saddle, pair's complex or molecule with a partly filled d shell, where ωB97X-D3(BJ) finds that lower. Those states were tested for stability only in that functional, from which the others start. The d⁰ molecules of Cr, Ru and Os were tested too, unless a doubt says otherwise, but are taken as open shells only where all four functionals prefer that by 8 kJ/mol or more, since exact exchange favours it. Other singlet molecules are restricted and untested. r²SCAN has no exact exchange, and usually puts barriers too low. Spin–orbit coupling is left out, but for the levels of free O, OH and halogen atoms, which are from separate first-order PBE0 runs in our DFT code.", "CCSD(T)": "On restricted Hartree–Fock orbitals with a frozen core, in def2-TZVPP, plus MP2's change on going to def2-QZVPP. It isn't extrapolated to a complete basis. Transition metals' outer s and p shells, and the d shells of Ga to Br and In to I, are correlated in these valence bases with no counterpoise correction, which overbinds their saddles and complexes (by up to 26 kJ/mol, or 39%, in a few tests in MP2).", "thermal_terms": "Ideal gases at 1 bar, of rigid rotors with unscaled harmonic vibrations, each in one conformer. The entropy of modes under about 100 cm⁻¹ is damped by Grimme's formula. All the methods share these terms.", "rates": "Transition-state theory from the free reactants over each saddle, with Eckart's tunnelling. That is in series with their meeting, as hard spheres 5 Å across, and with the products' parting, by detailed balance with such a meeting (or for a single product, with its falling apart at kT/h). They're forward rates, in the limit of high pressure, with any complex in a steady state. An error of 10 kJ/mol changes one eightfold at 300 °C. The shared entropies' error can be tenfold too, and isn't in the spread."}, "known_errors": ["Against measurements on small molecules, ωB97M-V missed three of our five marks. Its reaction enthalpies are off by 7 kJ/mol on average (8%) in 27 cases with no transition metal, which passed, and by 20 (24%) in 14 with one, which missed. Its 16 rates of abstraction are off threefold on average, which passed. Its 12 other rates are off twentyfold, and their changes between like cases by 106%, which missed. The worst are its only two of transition metals: Ti(NMe2)4 with NH3 is ten million times too slow, for no known reason, and Fe(CO)4 with H2, which changes spin, 20,000 times too fast. Its 20 activation energies are off by 7 kJ/mol (42%), which missed. In that order CCSD(T), which lacks that Ti case, is off by 6%, 16%, elevenfold, eightfold and 21%. Four more cases have no calculated rate. Nearly all the rates are of silanes and germanes, and none is of Mo, W, Ru, Rh or Ir, nor of an exchange between centres, a silylation, an addition to an oxo or a transfer of O.", "In 47 random cases with a rate, most of them small, a separate search from other random starts gave one over ten times higher in 1 (2%), by 300,000 times, and over ten times lower in 2.", "DFT refines only the potential's lowest saddle for a stage, unless that fails. "], "molecules": {"RhCl3": {"spin": "singlet", "other_spins_over_it_kJ_mol": {"triplet": {"ωB97M-V": 8.6, "PW6B95-D3(BJ)": -3.1, "PBE0-D3(BJ)": -10.5, "r²SCAN-D4": -22.6}, "quintet": {"ωB97M-V": 30.4, "PW6B95-D3(BJ)": 22.2, "PBE0-D3(BJ)": 11.1, "r²SCAN-D4": -10.9}}, "reacting_bonds": ["Rh–Cl 2.16 Å, order 1.09"], "charges_e": ["Rh +0.47"], "dipole_D": 2.44, "symmetry_number": 3}, "CH3CH2OH": {"spin": "singlet", "reacting_bonds": ["H–O 0.96 Å, order 0.98"], "dipole_D": 1.66, "symmetry_number": 1}, "Rh(CH3CH2O)Cl2": {"spin": "singlet", "other_spins_over_it_kJ_mol": {"triplet": {"ωB97M-V": 11.5, "PW6B95-D3(BJ)": 6.3, "PBE0-D3(BJ)": 2.5, "r²SCAN-D4": -1.1}}, "reacting_bonds": ["Rh–O 1.79 Å, order 1.04"], "charges_e": ["Rh +0.47"], "dipole_D": 3.29, "symmetry_number": 1}, "HCl": {"spin": "singlet", "reacting_bonds": ["H–Cl 1.28 Å, order 0.99"], "dipole_D": 1.26, "symmetry_number": 1}}, "reaction_enthalpy_at_298_K_kJ_mol": {"ωB97M-V": 12.2, "PW6B95-D3(BJ)": 11.5, "PBE0-D3(BJ)": 8.6, "r²SCAN-D4": -5.7, "CCSD(T)": -1.1, "range": "17.9 kJ/mol, of values near zero", "signs": "differ"}, "of_which_zero_point_kJ_mol": -9.7, "reaction_entropy_at_298_K_J_mol_K": -17.9, "ωB97M-V_reaction_free_energy_at_1_bar_kJ_mol": {"100 °C": 19.3, "200 °C": 21.5, "300 °C": 23.7, "400 °C": 25.8}, "paths": [{"whole_spin": "singlet", "tries": 72, "path": "The lowest found. A lower one may exist.", "stages": [{"no_barrier": "On the potential the free products can fall together into the reactants' complex with no barrier. ωB97X-D3(BJ) single points at 20 places on that approach, from +2 to -104 kJ/mol over those molecules in their lowest spins, show none over 4 kJ/mol, though one between two of them wouldn't show, and that functional and basis tend to bind more than ωB97M-V does."}], "lowest_complexes_found": [{"what": "the reactants' complex", "enthalpy_over_the_free_reactants_at_298_K_kJ_mol": {"ωB97M-V": -114.6, "PW6B95-D3(BJ)": -105.0, "PBE0-D3(BJ)": -105.4, "r²SCAN-D4": -107.8, "range": "9.6 kJ/mol, 9% of their mean size", "signs": "agree"}, "entropy_at_298_K_J_mol_K": -165.0, "parting": ["Rh–Cl 2.20 Å, order 1.01", "H–O 0.97 Å, order 0.92"], "forming": ["Rh–O 2.13 Å, order 0.33", "H–Cl 2.52 Å, order 0.04"], "charge_on_the_first_reactants_atoms_e": -0.2}]}], "rates": {"no_saddle": "The methods enter only by the reaction's free energy, so their agreement says nothing of the rate's error.", "°C": [100, 200, 300, 400], "log10_rate_constant_cm3_per_molecule_and_s": {"ωB97M-V": [-12.1, -11.7, -11.5, -11.3], "PW6B95-D3(BJ)": [-12.0, -11.7, -11.4, -11.2], "PBE0-D3(BJ)": [-11.6, -11.3, -11.1, -11.0], "r²SCAN-D4": [-9.8, -9.9, -10.0, -10.0], "CCSD(T)": [-10.3, -10.3, -10.3, -10.3], "range": [2.3, 1.8, 1.5, 1.3]}, "ωB97M-V_log10_chance_per_collision": [-2.7, -2.3, -2.1, -2.0], "ωB97M-V_limited_at_300_°C_by": "the products' parting, so this is only a ceiling, and the need to line up can make the real rate far lower"}, "doubts": ["Some of these results are doubtful; see the notes after them."], "notes_on_the_results": {"doubts": ["RhCl3 is lower as a triplet in PW6B95-D3(BJ) (3 kJ/mol) and PBE0-D3(BJ) (10 kJ/mol) and r²SCAN-D4 (23 kJ/mol), but every method's values are for the singlet.", "RhCl3 is lower as a quintet in r²SCAN-D4 (11 kJ/mol), but every method's values are for the singlet."]}, "run_times": ["search over shapes, conformers and spins, with the learned potential OrbMol-v2, 4 runs (2 to 11 atoms): 10 to 81 s each on 4 vCPUs (AMD EPYC, Intel Xeon).", "ωB97X-D3(BJ) relaxations and vibrations, and single points in four functionals, in PySCF, 2 runs (4 to 11 atoms): 2,170 to 2,920 s each on 16 vCPUs (AMD EPYC).", "ωB97X-D3(BJ) relaxations and vibrations, and single points in four functionals, in PySCF, 2 runs (2 to 9 atoms): 8 to 112 s each on 4 vCPUs (AMD EPYC, Intel Xeon).", "search for a reaction's path, with the learned potential OrbMol-v2 (13 atoms): 330 s on 16 vCPUs (AMD EPYC).", "ωB97X-D3(BJ) single points along a path, in PySCF (13 atoms): 680 s on 8 vCPUs (AMD EPYC).", "ωB97X-D3(BJ) relaxation of a complex, its vibrations, and single points in four functionals, in PySCF (13 atoms): 1,424 s on 8 vCPUs (AMD EPYC).", "CCSD(T) in a triple-zeta basis, and MP2 in that and a quadruple-zeta one, in PySCF (4 atoms): 411 s on 8 vCPUs (AMD EPYC).", "CCSD(T) in a triple-zeta basis, and MP2 in that and a quadruple-zeta one, in PySCF, 2 runs (2 to 9 atoms): 4 to 73 s each on 4 vCPUs (AMD EPYC, Intel Xeon).", "CCSD(T) in a triple-zeta basis, and MP2 in that and a quadruple-zeta one, in PySCF (11 atoms): 2,644 s on 16 vCPUs (AMD EPYC)."]}